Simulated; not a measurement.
{"formula": "Hf3Rh4Cu", "space_group": "Pmmm", "property": "orbital make-up of the electronic states", "method": {"name": "r²SCAN, with Löwdin's projections of the states", "program": "our DFT code", "known_error": "In our tests on 61 crystals, our DFT code and VASP agreed within 0.05 eV on a centre and 1 point on a share nine times in ten, but another choice of orbitals often changes a share by 10 to 60% of itself, and typically moves a centre by 0.1 eV, or by 0.3 for an early metal's d and 0.7 for a metal's p."}, "notes": ["Our DFT code projects the states on free atoms' orbitals, made orthogonal by Löwdin's method, and our own script averages over energy, so counts and shares are approximate.", "A shell's centre is the mean energy of the middle 80% of its filled states, over all its element's atoms, and its marks are the means around their 10% and 90% points. Its count includes its share of the bonds, so a formally empty shell has one too.", "Energies are from the Fermi level, and states are counted down to −12 eV, or −17 for Hf 5d. A shell may have gaps between its marks, so its centre is a mean and needn't be a level. Weight in a distant band can pull a mark far out, and the centre too.", "Densities of states are of both spins, and are converged to about 5%, except beside narrow peaks and in dips. Those at the Fermi level are averaged over about 0.1 eV, so beside a steep edge they take in its tail.", "The rest of the states lies in shells that aren't named, such as most elements' outer s, or in no orbital, as between the atoms. Most metals' empty p shells aren't projected on, so their neighbours' counts and shares take in part of that weight.", "These states are calculated without spin–orbit coupling, which would split Hf 5d."], "values": {"filled_shells": {"Hf 5d": {"electrons_per_atom": 2.8, "centre_eV": -3.44, "lower_mark_eV": -5.2, "upper_mark_eV": -1.0}, "Rh 4d": {"electrons_per_atom": 8.3, "centre_eV": -3.22, "lower_mark_eV": -4.9, "upper_mark_eV": -1.6}, "Cu 3d": {"electrons_per_atom": 9.7, "centre_eV": -3.08, "lower_mark_eV": -4.5, "upper_mark_eV": -1.9}}, "states_at_the_fermi_level_per_eV_per_atom": 0.28, "mean_states_per_eV_per_atom_in_ranges_from_the_fermi_level": {"−1.5 to 0 eV": 0.44, "−0.3 to 0 eV": 0.28, "0 to 0.3 eV": 0.3, "0 to 1.5 eV": 0.74}, "shares_at_the_fermi_level_percent": {"Rh 4d": 38, "Hf 5d": 36, "Cu 3d": 2, "the rest": 24}, "states_at_the_fermi_level_per_eV_per_atom_of_its_element": {"Hf 5d": 0.26, "Rh 4d": 0.21, "Cu 3d": 0.044}}, "structure": {"cell": {"a": 3.51, "b": 4.232, "c": 8.595}, "sites": [["Hf", "1a", 0, 0, 0], ["Hf", "2r", 0, 0.5, 0.2747], ["Rh", "1f", 0.5, 0.5, 0], ["Rh", "1h", 0.5, 0.5, 0.5], ["Rh", "2s", 0.5, 0, 0.2539], ["Cu", "1c", 0, 0, 0.5]], "relaxed_in": "r²SCAN", "starting_structure": "a guess, made by putting other elements into another crystal's structure, and relaxing or resizing it with learned potentials"}, "ground_state": {"method": "r²SCAN", "program": "our DFT code", "energy_above_hull_meV_per_atom": 0, "magnetic_order": "none"}, "notes_on_the_results": {"notes": ["Within 1.5 eV of the Fermi level the density of states, per eV and atom and averaged over about 0.1 eV, is highest (1.13) at +0.90 eV. Within 1.5 eV of the Fermi level it is lowest (0.27) at −0.05 eV."]}, "run_times": {"this_property": ["Our DFT code, r²SCAN single point with density of states (8 atoms, 360 k-points, 2,432-point k-mesh for the density of states): 34 s on 16 vCPUs (AMD EPYC)."]}}